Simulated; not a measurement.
{"formula": "KAtF2", "space_group": "R-3m", "property": "orbital make-up of the electronic states", "method": {"name": "r²SCAN, with Löwdin's projections of the states", "program": "our DFT code", "known_error": "In our tests on 61 crystals, our DFT code and VASP agreed within 0.05 eV on a centre and 1 point on a share nine times in ten, but another choice of orbitals often changes a share by 10 to 60% of itself, and typically moves a centre by 0.1 eV, or by 0.3 for an early metal's d and 0.7 for a metal's p."}, "notes": ["Our DFT code projects the states on free atoms' orbitals, made orthogonal by Löwdin's method, and our own script averages over energy, so counts and shares are approximate.", "A shell's centre is the mean energy of the middle 80% of its filled states, over all its element's atoms, and its marks are the means around their 10% and 90% points. Its count includes its share of the bonds, so a formally empty shell has one too.", "What a shell has below the lowest energy that is counted, as in the 2s bands of N, O and F, is left out, so its count can be short.", "Energies are from the valence-band top, and states are counted down to −12 eV, or −17 for K 3p. A shell may have gaps between its marks, so its centre is a mean and needn't be a level. Weight in a distant band can pull a mark far out, and the centre too.", "The shares of the highest filled and the lowest empty state are means over any states that are degenerate with them. Those within 0.3 eV can differ, since a flatter band nearby can outweigh that state.", "The rest of the states lies in shells that aren't named, such as most elements' outer s, or in no orbital, as between the atoms. Most metals' empty p shells aren't projected on, so their neighbours' counts and shares take in part of that weight.", "These states are calculated without spin–orbit coupling, which would split At 6p.", "The remaining notes are on the crystal's structure and ground state.", "Nearly all the compounds of At from which the hull is built are copies of like elements' compounds, so a missing competing phase is likelier than usual.", "Spin–orbit coupling, left out unless a result names it, is strong in At. In our r²SCAN tests it raised four astatides' formation energies by 0.2 eV per At atom, lowered KAtF₄'s by as much, and narrowed the astatides' gaps by up to 0.9 eV.", "The gap of a halide in r²SCAN is typically 25 to 35% too narrow, by our tests.", "With spin–orbit coupling a gap in r²SCAN is usually too narrow, so it needn't be nearer the real one than the gap without."], "structure": {"cell": {"a": 4.414, "c": 19.074}, "sites": [["K", "3a", 0, 0, 0], ["At", "3b", 0, 0, 0.5], ["F", "6c", 0, 0, 0.3847]], "relaxed_in": "r²SCAN", "starting_structure": "a guess, made by putting other elements into another crystal's structure, with its cell estimated from like compounds, by learned potentials and a fit to DFT's volumes"}, "values": {"filled_shells": {"K 3p": {"electrons_per_atom": 6.0, "centre_eV": -12.61, "lower_mark_eV": -12.7, "upper_mark_eV": -12.5}, "At 6p": {"electrons_per_atom": 4.4, "centre_eV": -1.56, "lower_mark_eV": -5.3, "upper_mark_eV": -0.3}, "F 2p": {"electrons_per_atom": 5.6, "centre_eV": -4.27, "lower_mark_eV": -5.7, "upper_mark_eV": -3.4}}, "shares_within_0.3_eV_of_the_valence_band_top_percent": {"At 6p": 91, "F 2p": 9}, "shares_within_0.3_eV_of_the_conduction_band_bottom_percent": {"At 6p": 52, "F 2p": 15, "the rest": 32}, "shares_of_the_highest_filled_state_percent": {"At 6p": 91, "F 2p": 9}, "shares_of_the_lowest_empty_state_percent": {"At 6p": 49, "F 2p": 14, "the rest": 37}}, "ground_state": {"method": "r²SCAN", "program": "our DFT code", "energy_above_hull_meV_per_atom": 98, "magnetic_order": "none"}, "notes_on_the_results": {"notes": ["The highest energy at which K 3p holds most of the states is −12.53 eV, and the next band begins 6.30 eV above that."]}, "run_times": {"this_property": ["Our DFT code, r²SCAN single point with density of states (4 atoms, 7×7×7 k-mesh, 15×15×15 k-mesh for the density of states): 35 s on 4 vCPUs (Intel Xeon)."]}}